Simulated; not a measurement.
{"material": "Pt7Cu", "structure_type": "space group Fm-3m", "space_group": "Fm-3m (225)", "method": "Plane-wave PAW DFT, on a perfect, fully ordered crystal. r²SCAN, PBEsol and RPBE each relaxed it at 0 K within its space group, and searched its primitive cell for a lower electronic or magnetic state. Each keeps its own lattice. The main method is r²SCAN, whose lattice and moments any further method takes, with no such search. Spin–orbit coupling is left out unless it's named. The values are thermal means at 295 K over the interpolated bands' Fermi surface, of both spins. ρλ is the resistivity times the mean free path if every state has the same path, and at equal specularity and reflection a lower one usually means that walls and grain boundaries cost less. Its mean is that of the mean conductivity. The ballistic conductance is per area of the named plane. Sheets are counted in the double-zone scheme where the space group sticks bands together. A separate HSE06 run did search for a lower state, and the doubts give its result. These values have no lab check of their own.", "conventional_cell_by_method": {"r²SCAN": {"a_A": 7.8084}, "PBEsol": {"a_A": 7.7642}, "RPBE": {"a_A": 7.9177}}, "primitive_cell_in_r²SCAN": {"vectors_A": [[0.0, 3.9042, 3.9042], [3.9042, 0.0, 3.9042], [3.9042, 3.9042, 0.0]], "fractional_sites": [["Pt", 0.0, 0.0, 0.0], ["Pt", 0.5, 0.0, 0.0], ["Pt", 0.0, 0.5, 0.5], ["Pt", 0.0, 0.5, 0.0], ["Pt", 0.5, 0.0, 0.5], ["Pt", 0.0, 0.0, 0.5], ["Pt", 0.5, 0.5, 0.0], ["Cu", 0.5, 0.5, 0.5]]}, "doubts": ["Some of these results are doubtful; see the notes after them."], "by_method": {"r²SCAN": {"rho_lambda_1e-16_ohm_m2": 5.04, "ballistic_conductance_1e15_S_m2": {"(001)": 1.49, "(110)": 1.48, "(111)": 1.4, "mean over all planes": 1.49}, "area_of_both_spins_per_A2": 60.7, "mean_speed_1e5_m_s": 5.57, "states_per_eV_and_atom": 1.24}, "PBEsol": {"rho_lambda_1e-16_ohm_m2": 4.86, "ballistic_conductance_1e15_S_m2": {"(001)": 1.55, "(110)": 1.54, "(111)": 1.45, "mean over all planes": 1.54}, "area_of_both_spins_per_A2": 62.9, "mean_speed_1e5_m_s": 5.43, "states_per_eV_and_atom": 1.25}, "RPBE": {"rho_lambda_1e-16_ohm_m2": 5.11, "ballistic_conductance_1e15_S_m2": {"(001)": 1.47, "(110)": 1.46, "(111)": 1.38, "mean over all planes": 1.47}, "area_of_both_spins_per_A2": 59.8, "mean_speed_1e5_m_s": 5.02, "states_per_eV_and_atom": 1.4}, "r²SCAN with spin–orbit coupling": {"rho_lambda_1e-16_ohm_m2": 5.89, "ballistic_conductance_1e15_S_m2": {"(001)": 1.26, "(110)": 1.28, "(111)": 1.21, "mean over all planes": 1.27}, "area_of_both_spins_per_A2": 51.9, "mean_speed_1e5_m_s": 4.66, "states_per_eV_and_atom": 1.2}, "LAK": {"rho_lambda_1e-16_ohm_m2": 5.12, "ballistic_conductance_1e15_S_m2": {"(001)": 1.47, "(110)": 1.46, "(111)": 1.38, "mean over all planes": 1.47}, "area_of_both_spins_per_A2": 59.7, "mean_speed_1e5_m_s": 5.63, "states_per_eV_and_atom": 1.23}, "TASK": {"rho_lambda_1e-16_ohm_m2": 5.04, "ballistic_conductance_1e15_S_m2": {"(001)": 1.49, "(110)": 1.48, "(111)": 1.4, "mean over all planes": 1.49}, "area_of_both_spins_per_A2": 60.6, "mean_speed_1e5_m_s": 5.77, "states_per_eV_and_atom": 1.2}, "HSE06": {"rho_lambda_1e-16_ohm_m2": 5.58, "ballistic_conductance_1e15_S_m2": {"(001)": 1.34, "(110)": 1.34, "(111)": 1.27, "mean over all planes": 1.34}, "area_of_both_spins_per_A2": 54.8, "mean_speed_1e5_m_s": 6.74, "states_per_eV_and_atom": 0.99}}, "mean_rho_lambda": {"range_across_methods_as_percent_of_their_mean": 20.0, "over_copper's_in_the_same_functional": {"r²SCAN": 0.767, "PBEsol": 0.745, "RPBE": 0.739, "r²SCAN with spin–orbit coupling": 0.894, "LAK": 0.777, "TASK": 0.768, "HSE06": 0.848}}, "sheets_in_r²SCAN_at_0_K_with_at_least_1_percent_of_the_area": [{"copies": 1, "form": "open", "percent_of_the_area": 27.0, "mean_speed_1e5_m_s": 6.81}, {"copies": 1, "form": "open", "percent_of_the_area": 22.0, "mean_speed_1e5_m_s": 5.72}, {"copies": 1, "form": "open", "percent_of_the_area": 15.0, "mean_speed_1e5_m_s": 3.78}, {"copies": 1, "form": "open", "percent_of_the_area": 15.0, "mean_speed_1e5_m_s": 6.61}, {"copies": 1, "form": "open", "percent_of_the_area": 13.0, "mean_speed_1e5_m_s": 4.11}, {"copies": 1, "form": "closed, around holes", "percent_of_the_area": 3.3, "mean_speed_1e5_m_s": 3.89}, {"copies": 1, "form": "closed, around holes", "percent_of_the_area": 1.7, "mean_speed_1e5_m_s": 4.03}, {"copies": 1, "form": "closed, around holes", "percent_of_the_area": 1.1, "mean_speed_1e5_m_s": 4.22}], "percent_of_the_projected_states_within_0.1_eV_of_the_Fermi_level_in_r²SCAN": {"Pt s": 3, "Pt p": 1, "Pt d": 93, "Cu s": 1, "Cu d": 2}, "notes_on_the_results": {"doubts": ["In HSE06 the program warned of a possible lower state, with a gap or unpaired spins, though true metals can get that warning too. A search of the primitive cell found one 2.6 meV an atom lower, with moments of up to 0.26 µB. All other HSE06 values here are of the higher state. In HSE06 the lower one's mean ρλ is 6.24e-16 Ω m², or 1.12 times the higher one's. Hybrids tend to overstate metals' magnetism, and no finer mesh was tried, so the real crystal may have no such state."]}, "run_times": ["r²SCAN relaxation of the crystal, with a search for lower electronic states, in the DFT code (8 atoms): 242 s on 32 vCPUs (Intel Xeon).", "PBEsol relaxation of the crystal, with a search for lower electronic states, in the DFT code (8 atoms): 69 s on 32 vCPUs (Intel Xeon).", "RPBE relaxation of the crystal, with a search for lower electronic states, in the DFT code (8 atoms): 35 s on 32 vCPUs (AMD EPYC).", "r²SCAN Fermi surface, in the DFT code (8 atoms): 22 s on 16 vCPUs (AMD EPYC).", "PBEsol Fermi surface, in the DFT code (8 atoms): 8 s on 16 vCPUs (AMD EPYC).", "RPBE Fermi surface, in the DFT code (8 atoms): 11 s on 16 vCPUs (AMD EPYC).", "r²SCAN with spin–orbit coupling Fermi surface, in the DFT code (8 atoms): 46 s on 16 vCPUs (Intel Xeon).", "LAK Fermi surface, in the DFT code (8 atoms): 14 s on 16 vCPUs (AMD EPYC).", "TASK Fermi surface, in the DFT code (8 atoms): 15 s on 16 vCPUs (Intel Xeon).", "HSE06 Fermi surface, in the DFT code (8 atoms): 27 s on 16 vCPUs (AMD EPYC).", "HSE06 Fermi surface after a search for lower electronic states, in the DFT code (8 atoms): 596 s on 16 vCPUs (Intel Xeon)."]}